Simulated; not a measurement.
{"formula": "Fr2SnO3", "space_group": "Cmcm", "property": "orbital make-up of the electronic states", "method": {"name": "r²SCAN, with Löwdin's projections of the states", "program": "our DFT code", "known_error": "In our tests on 61 crystals, our DFT code and VASP agreed within 0.05 eV on a centre and 1 point on a share nine times in ten, but another choice of orbitals often changes a share by 10 to 60% of itself, and typically moves a centre by 0.1 eV, or by 0.3 for an early metal's d and 0.7 for a metal's p."}, "notes": ["Our DFT code projects the states on free atoms' orbitals, made orthogonal by Löwdin's method, and our own script averages over energy, so counts and shares are approximate.", "A shell's centre is the mean energy of the middle 80% of its filled states, over all its element's atoms, and its marks are the means around their 10% and 90% points. Its count includes its share of the bonds, so a formally empty shell has one too.", "What a shell has below the lowest energy that is counted, as in the 2s bands of N, O and F, is left out, so its count can be short.", "Energies are from the valence-band top, and states are counted down to −12 eV, or −17 for Sn 5s. A shell may have gaps between its marks, so its centre is a mean and needn't be a level. Weight in a distant band can pull a mark far out, and the centre too.", "The shares of the highest filled and the lowest empty state are means over any states that are degenerate with them. Those within 0.3 eV can differ, since a flatter band nearby can outweigh that state.", "These states are calculated without spin–orbit coupling, which would split Sn 5p.", "The remaining notes are on the crystal's structure and ground state.", "Nearly all the compounds of Fr from which the hull is built are copies of like elements' compounds, so a missing competing phase is likelier than usual.", "The gap in r²SCAN is typically 20 to 30% too narrow, by our tests."], "caution": "Some of these results are doubtful; see the notes after them.", "values": {"filled_shells": {"Sn 5s": {"electrons_per_atom": 0.7, "centre_eV": -5.38, "lower_mark_eV": -8.0, "upper_mark_eV": -4.5}, "Sn 5p": {"electrons_per_atom": 1.0, "centre_eV": -2.65, "lower_mark_eV": -4.9, "upper_mark_eV": -1.3}, "O 2p": {"electrons_per_atom": 5.1, "centre_eV": -1.23, "lower_mark_eV": -4.1, "upper_mark_eV": -0.1}}, "shares_within_0.3_eV_of_the_valence_band_top_percent": {"O 2p": 94, "Sn 5p": 1, "the rest": 5}, "shares_within_0.3_eV_of_the_conduction_band_bottom_percent": {"O 2p": 17, "Sn 5s": 13, "Sn 5p": 1, "the rest": 69}, "shares_of_the_highest_filled_state_percent": {"O 2p": 96, "Sn 5p": 1, "the rest": 3}, "shares_of_the_lowest_empty_state_percent": {"O 2p": 13, "Sn 5s": 12, "Sn 5p": 1, "the rest": 74}}, "structure": {"cell": {"a": 11.582, "b": 7.971, "c": 5.867}, "sites": [["Fr", "8g", 0.1618, 0.1495, 0.25], ["Sn", "4c", 0, 0.5807, 0.25], ["O", "4c", 0, 0.8255, 0.25], ["O", "8e", 0.3853, 0, 0]], "relaxed_in": "r²SCAN", "starting_structure": "a guess, made by putting other elements into another crystal's structure, with its cell estimated from like compounds, by learned potentials and a fit to DFT's volumes"}, "ground_state": {"method": "r²SCAN", "program": "our DFT code", "energy_above_hull_meV_per_atom": 0, "magnetic_order": "none"}, "notes_on_the_results": {"notes": ["The rest of the states lies in shells that aren't named, such as most elements' outer s, or in no orbital, as between the atoms. At the conduction-band bottom it is so large that the named shells are a poor description. Most metals' empty p shells aren't projected on, so their neighbours' counts and shares take in part of that weight."]}, "run_times": {"this_property": ["Our DFT code, r²SCAN single point with density of states (12 atoms, 80 k-points, 810-point k-mesh for the density of states): 24 s on 16 vCPUs (Intel Xeon)."]}}